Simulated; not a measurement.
{"series": "Adsorption of B2H6 on metals with adsorbed O", "what_changes": "the metal, with its usual cover of O", "about": "These values are gathered from the members' own records, and the series may have further members that aren't given here. A pair of members is compared in the methods that have both. The methods disagree on it if two put it in opposite orders, each by more than any stated margin, and it's otherwise too close to tell if one is within that margin. Signs are counted likewise. A percentage is null where the mean size is within the margin. Agreement between methods doesn't show that they're right.", "quantities": [{"quantity": "adsorption energy, in eV", "methods_and_checks": ["Plane-wave PAW DFT, with one adsorbate in a periodic slab's cell. A learned potential proposed the poses, r²SCAN+rVV10 relaxed the best, and the other functionals took its lowest structure, which they relaxed again on metals and left as it was elsewhere, so another form may be lower in them. Each value is for the lowest structure found in which the adsorbate stays whole, counted from the clean slab and the free adsorbate, and is negative for binding. A member that reacted in every start, or in effect in its lowest structure, is missing. Reactions weren't searched for and no barrier was calculated, so a member with no remark on a lower product may be only metastable too. Members can also differ in their cell, as each one's coverage shows, and unlike surfaces in their slab's thickness and in how fully they're ended."], "members": [{"member": "Mo(110), with half a layer of O in threefold hollows (2×1)", "note": "0.9 per nm²; H bonded to the surface's Mo at 2.13 Å; the search also met a lower product of a reaction, at -1.30 eV in r²SCAN+rVV10; its class is unchecked against measurements", "r²SCAN+rVV10": -0.46, "rev-vdW-DF2": -0.39, "vdW-DF2": -0.31, "RPBE": -0.03}, {"member": "Ru(0001), with a quarter layer of O in hcp hollows (2×2)", "note": "1.0 per nm²; H bonded to the surface's Ru at 1.77 Å; the search also met a lower product of a reaction, at -2.03 eV in r²SCAN+rVV10; its class is unchecked against measurements", "r²SCAN+rVV10": -0.87, "rev-vdW-DF2": -0.74, "vdW-DF2": -0.47, "RPBE": -0.08}, {"member": "W(110), with half a layer of O in threefold hollows (2×1)", "note": "0.9 per nm²; H bonded to the surface's W at 2.12 Å; the search also met a lower product of a reaction, at -1.43 eV in r²SCAN+rVV10; its class is unchecked against measurements", "r²SCAN+rVV10": -0.4, "rev-vdW-DF2": -0.33, "vdW-DF2": -0.29, "RPBE": -0.03}], "agreement": {"margin": 0.05, "all methods": {"on_each_member's_sign": {"agree": 1, "disagree": 0, "too_close_to_tell": 2}, "on_each_pair's_order": {"agree": 0, "disagree": 0, "too_close_to_tell": 3}}, "rev-vdW-DF2 against r²SCAN+rVV10": {"on_each_member's_sign": {"agree": 3, "disagree": 0}, "on_each_pair's_order": {"agree": 3, "disagree": 0}, "mean_difference": 0.09, "mean_absolute_difference_as_percent_of_the_mean_size": 15.6, "mean_absolute_difference_in_changes_between_members_as_percent_of_their_mean_size": 12.8}, "vdW-DF2 against r²SCAN+rVV10": {"on_each_member's_sign": {"agree": 3, "disagree": 0}, "on_each_pair's_order": {"agree": 2, "disagree": 0, "too_close_to_tell": 1}, "mean_difference": 0.22, "mean_absolute_difference_as_percent_of_the_mean_size": 38.2, "mean_absolute_difference_in_changes_between_members_as_percent_of_their_mean_size": 61.7}, "RPBE against r²SCAN+rVV10": {"on_each_member's_sign": {"agree": 1, "disagree": 0, "too_close_to_tell": 2}, "on_each_pair's_order": {"agree": 0, "disagree": 0, "too_close_to_tell": 3}, "mean_difference": 0.53, "mean_absolute_difference_as_percent_of_the_mean_size": 91.9, "mean_absolute_difference_in_changes_between_members_as_percent_of_their_mean_size": 89.4}}}]}